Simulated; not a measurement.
{"formula": "Fr3Na(O2)4", "space_group": "I-42m", "property": "magnetic ground state among collinear orders", "method": {"name": "r²SCAN", "program": "dft", "known_error": "On insulators without a U in our tests, it told rightly whether a magnet has a net moment or is an antiferromagnet in 124 of 135, missed measured ordered moments by 0.4 μB on average, and gave an order to 9 of 22 that really have none."}, "notes": ["The moments are spins alone, and a site's is that within a sphere whose radius is about 0.4 of its atom's shortest bond.", "A label such as O1 counts that element's sites, in the structure's order.", "The values with spin–orbit coupling rest on a further run, with no atom moved and the spins started along c. All the others leave it out.", "Nearly all the compounds of Fr from which the hull is built are copies of like elements' compounds, so a missing competing phase is likelier than usual.", "Where the moments lie on non-metals, the gap in r²SCAN can be far narrower than a hybrid functional's."], "caution": "Some of these results are doubtful; see the notes after them.", "values": {"magnetic_order": "antiferromagnetic", "kind_of_order_is_decided_in_this_method": false, "net_moment_μB_per_formula_unit": 0.0, "site_moments_μB": {"O1": [0.3, -0.3], "O2": [0.33, -0.33]}, "with_spin_orbit": {"sizes_of_spin_moments_μB": {"O": 0.31}}, "without_it_on_the_same_k_points": {"sizes_of_spin_moments_μB": {"O": 0.32}}, "list_of_orders": [{"order": "the ground state's order (spins opposed in all of the O1–O1 pairs at 3.38 Å and all of the O1–O2 pairs at 3.53 Å)", "energy_meV_per_magnetic_atom": -1.8}, {"order": "spins opposed in all of the O1–O1 pairs at 3.38 Å and half of the O1–O2 pairs at 3.53 Å", "energy_meV_per_magnetic_atom": -1.5}, {"order": "spins opposed in all of the O1–O1 pairs at 3.38 Å and none of the O1–O2 pairs at 3.53 Å", "energy_meV_per_magnetic_atom": -1.4}, {"order": "parallel spins", "energy_meV_per_magnetic_atom": 0}]}, "structure": {"cell": {"a": 8.034, "c": 8.435}, "sites": [["Fr", "2a", 0, 0, 0], ["Fr", "4d", 0, 0.5, 0.25], ["Na", "2b", 0, 0, 0.5], ["O", "8i", 0.1485, 0.1485, 0.3142], ["O", "8i", 0.2287, 0.2287, 0.4299]], "relaxed_in": "r²SCAN", "starting_structure": "a guess, made by putting other elements into another crystal's structure, with its cell estimated from like compounds, by learned potentials and a fit to DFT's volumes"}, "ground_state": {"method": "r²SCAN", "program": "dft", "energy_above_hull_meV_per_atom": 42}, "notes_on_the_results": {"notes": ["By their coarse meshes of k-points, the list's energies can be several meV off.", "Started from a learned potential's guess instead, DFT relaxes the crystal into another form, with space group I4/mmm and 22.48 Å³ per atom, which is 31 meV per atom lower, and which the energy above the hull doesn't count. That form is antiferromagnetic, with moments of up to 0.31 μB within atomic spheres.", "The magnetic order is undecided, since the lowest states are too close to rank with confidence. One of them has a net moment of 2.0 μB per formula unit, and the values are for another. Spins are parallel out to 1.33 Å, and opposed in all of the O1–O1 pairs at 3.38 Å and in all of the O1–O2 pairs at 3.53 Å.", "This is the lowest state found from 12 collinear starts. The list's distances and energies, per O, are from rougher runs with fewer k-points, on the structure relaxed from parallel spins. With the full k-points, and relaxed only where that promised a gain, this state lies 1.8 meV per O below parallel spins. Relaxing this order promised next to no gain, so its structure is the one to which the parallel start relaxed. The gap depends on the order: in r²SCAN and on the same k-points, another state, with a net moment of 2.0 μB per formula unit, has a gap that is 0.20 eV narrower. The list leaves out further states, from −0.9 up."]}}